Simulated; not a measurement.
{"formula": "SnAs2Se4", "space_group": "R-3m", "property": "effective masses", "method": {"name": "r²SCAN+rVV10 without spin–orbit coupling or phonons, as the bare bands' conductivity masses, averaged over each edge's carriers at 300 K", "program": "The DFT code and BoltzTraP2 26.3.1", "known_error": "In our tests against HSE06 with spin–orbit coupling, r²SCAN's mean masses were 8% off for the electrons of 12 semiconductors and 13% off for the holes of nine, which were mostly too light."}, "notes": ["A carrier's mass is the harmonic mean over directions.", "The distance to the next band is the least at one k-point, among the states within 0.1 eV of the edge.", "Spin–orbit coupling on its heavy atoms can change the masses markedly.", "Coordinates of k are in the reciprocal axes of the conventional cell."], "caution": "The crystal's structure or ground state is in some doubt; see the notes after the results.", "structure": {"cell": {"a": 3.888, "c": 38.449}, "sites": [["Sn", "3a", 0, 0, 0], ["As", "6c", 0, 0, 0.4272], ["Se", "6c", 0, 0, 0.1298], ["Se", "6c", 0, 0, 0.2848]], "relaxed_in": "r²SCAN+rVV10", "starting_structure": "a guess, made by putting other elements into a structure that a learned potential had relaxed, and scaling its cell"}, "values": {"electron_mass_mₑ": 0.19, "electron_masses_by_direction_mₑ": {"in the ab plane": 0.13, "along c": 0.9}, "electron_density_of_states_mass_mₑ": 0.23, "effective_density_of_conduction_states_at_300_K_per_cm3": 2.7e+18, "conduction_bottom_at": "zone-boundary point k = (0, 0, 1.5)", "distance_to_the_next_conduction_band_eV": 0.58, "hole_mass_mₑ": 0.32, "hole_masses_by_direction_mₑ": {"in the ab plane": 0.41, "along c": 0.23}, "hole_density_of_states_mass_mₑ": 1.6, "effective_density_of_valence_states_at_300_K_per_cm3": 5.2e+19, "valence_top_at": "near k = (0.19, 0, 0.85)", "distance_to_the_next_valence_band_eV": 0.33}, "ground_state": {"method": "r²SCAN+rVV10", "program": "dft", "energy_above_hull_meV_per_atom": 80, "magnetic_order": "none"}, "notes_on_the_results": {"notes": ["The remaining notes are on the crystal's structure and ground state.", "In r²SCAN+rVV10, a gap as narrow as this crystal's is often half the real one, or less."]}, "run_times": {"this_property": ["r²SCAN+rVV10 single point with band energies, 2 runs (7 atoms, 128 k-points): 7 s (bands at 1 k-point) and 10 s (bands at 49 k-points) on 4 vCPUs (AMD EPYC).", "r²SCAN+rVV10 single point with band energies, 5 runs (7 atoms, 128 k-points): from 7 s (bands at 250 k-points) to 10 s (bands at 320 k-points) on 16 vCPUs (AMD EPYC), summing to 41 s.", "BoltzTraP2, band interpolation and Boltzmann transport (7 atoms, 3 bands, 800 irreducible k-points): 32 s on 4 vCPUs (AMD EPYC).", "Together these used 14 vCPU-minutes."]}}